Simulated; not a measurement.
{"material": "R-3c Al₂O₃(0001) on P-3m1 BaMg₂Bi₂(0001)", "family": "junctions of semiconductors and insulators", "design": {"substrate": "BaMg2Bi2", "film": "Al2O3", "fit": 1}, "method": "One abrupt interface between two stoichiometric slabs in vacuum, at 0 K, with the film strained to the substrate. Indices are on the axes of each space group's standard setting. Each crystal was relaxed beforehand in r²SCAN+rVV10 in VASP. The learned potential PET-MAD ranked its faces and endings, and with D3 chose the arrangement, and but for magnetic metals and some other magnets set the film's thinning and inner displacements and each slab's far face, which DFT holds as they are. r²SCAN+rVV10 in our DFT code (PAW, 480 eV, dipole correction) relaxed up to 6 Å on each side of the interface, and the same atoms of each slab alone, for up to three pairs of endings. The values are those of the pair with the highest work of separation less the cost of its two cuts, which is the potential's less what the bare slabs gain in DFT. Band edges are those of the unstrained bulk crystals in HSE06, plus any spin–orbit shift, lined up by the atoms' potentials in each slab's middle, and followed to the interface along any field there. The spin–orbit shifts of BaMg₂Bi₂ are HSE06's own, on that build. They're how far the whole zone's edges move, against the mean potential, when the coupling is turned on.", "check_against_measurements": {"summary": "The valence offsets were compared with published measurements on 103 pairs, whatever face was measured, and the conduction offsets on 40, many of them derived from measured gaps. They were 0.91 and 0.93 eV off (root mean square). Half of the valence offsets were within 0.38 eV, but 19 missed by over 1 eV, and the worst by 3.9 eV. Sorted afterwards, those with a face that is said to be made neutral by a partly filled plane, or with a warning of a field, did no better than predicting no change, and those with a gap of over 6 eV were about 1.2 eV off. The work and the dipole are unchecked. About a fifth of the library was added after this comparison: most of its magnets, ordered alloys and semimetals, every crystal of over 24 atoms, and those with Pr, Nd or a noble gas.", "properties": {"valence offset": {"bar": "missed, with a mean error in a change of 0.92 eV, against a bar of 0.35 and 1.76 for predicting no change", "least_change_taken_as_resolved": "0.95 eV"}, "conduction offset": {"bar": "missed, with a mean error in a change of 0.70 eV, against a bar of 0.35 and 1.42 for predicting no change", "least_change_taken_as_resolved": "0.95 eV"}}}, "known_limit": "Our DFT code often warns that a k-mesh, which is shifted off Γ, lacks the crystal's symmetry. For 107 bulk crystals with that warning, the HSE06 gaps were within 0.1 eV of VASP's. Its effect on the slabs is untested.", "warnings": ["Nothing tests how far the two crystals would react in time, or whether this interface could be grown. Other faces, endings or oxygen contents can give very different values."], "caution": "Some of these results are doubtful; see the notes after them.", "substrate": {"formula": "BaMg2Bi2", "space_group": "P-3m1", "lattice_lengths_A": [4.86, 4.86, 8.248], "face": "(0001)", "cells_in_the_ending": 1, "outer_planes_before_relaxing": "Mg, Bi at 0.9 Å", "on_the_relaxed_bare_face": "each element's outermost atom lies at a depth of 0.0 Å for Mg, 0.6 Å for Bi and 2.9 Å for Ba", "hse06_gap_eV": 0.49, "r2scan_rvv10_gap_without_spin_orbit_coupling_eV": 1.05, "spin_orbit_coupling_included": true, "bare_ionisation_energy_eV": 3.5, "bare_electron_affinity_eV": 3.02}, "film": {"formula": "Al2O3", "space_group": "R-3c", "lattice_lengths_A": [4.749, 4.749, 12.952], "face": "(0001)", "cells_in_the_ending": 1, "outer_planes_before_relaxing": "Al, O₃ at 0.8 Å, Al at 1.7 Å, Al at 2.2 Å", "on_the_relaxed_bare_face": "each element's outermost atom lies at a depth of 0.0 Å for Al and 0.1 Å for O", "note": "The lattice lengths are the unstrained crystal's, and the bare levels the strained film's.", "hse06_gap_eV": 8.2, "r2scan_rvv10_gap_without_spin_orbit_coupling_eV": 7.18, "spin_orbit_coupling_included": false, "bare_ionisation_energy_eV": 8.07, "bare_electron_affinity_eV": -0.13}, "fit": "1 cell of Al₂O₃(0001) on 1 of BaMg₂Bi₂(0001), with [2-1-10] along [11-20], in 20.5 Å² and 55 atoms; the film is strained by +2.4% and +2.4% in the plane and −1.0% along its normal", "values": {"valence_offset_eV": -5.16, "conduction_offset_eV": 2.55, "work_of_separation_J_per_m2": 1.94, "shortest_distance_across_A": 2.25, "interface_dipole_eV": -0.6, "alignment": "straddling (type I), with the lower conduction edge in BaMg₂Bi₂ and the higher valence edge in BaMg₂Bi₂"}, "standard_errors": {}, "definitions": {"valence_offset_eV": "The film's valence edge less the substrate's.", "conduction_offset_eV": "The film's conduction edge less the substrate's.", "work_of_separation_J_per_m2": "The energy to part the interface into two relaxed slabs, with the film still strained.", "shortest_distance_across_A": "The shortest distance between an atom of the substrate and one of the film.", "interface_dipole_eV": "How far joining raises the film's levels against the substrate's, from where a common vacuum level puts them."}, "search": ["the learned potential PET-MAD, with D3's dispersion, relaxed 32 placings, and has a work of separation of 1.83 J/m² for this one", "BaMg₂Bi₂ ends, before relaxing and in one cell of its face, in Mg, Bi at 0.9 Å", "Al₂O₃ ends, before relaxing and in one cell of its face, in Al, O₃ at 0.8 Å, Al at 1.7 Å, Al at 2.2 Å"], "other_endings": [], "bonding": "shortest distance across 2.25 Å (O–Mg, the film's atom first); contacts within 1.17 times their covalent radii and 0.7 Å of both atoms' shortest: O–Mg 14.7 per nm² at 2.25 Å, Al–Bi 4.9 per nm² at 2.63 Å, Al–Mg 4.9 per nm² at 2.92 Å", "structure": {"cell_A": [[4.86, 0.0, 0.0], [-2.43, 4.209, 0.0], [0.0, 0.0, 53.76]], "symbols": "Mg Bi Ba Bi Mg Mg Bi Ba Bi Mg Mg Bi Ba Bi Mg Al O O O Al Al O O O Al Al O O O Al Al O O O Al Al O O O Al Al O O O Al Al O O O Al Al O O O Al", "substrate_atoms": 15, "positions_from_the_learned_potential_A": [[2.43, 1.41, 7.04], [-0.0, 2.81, 7.59], [0.0, 0.0, 9.89], [2.43, 1.4, 12.09], [0.0, 2.81, 13.02], [2.43, 1.4, 15.04], [0.0, 2.81, 15.97], [0.0, 0.0, 18.15], [2.43, 1.4, 20.34], [0.0, 2.81, 21.27], [2.43, 1.4, 23.29], [0.0, 2.81, 24.22], [-2.43, 4.21, 26.42], [2.44, 1.4, 28.5], [0.02, 2.8, 29.88], [2.46, 1.4, 46.72], [-0.86, 4.15, 46.58], [-0.7, 1.36, 46.58], [1.64, 2.89, 46.58], [0.03, 2.8, 45.74], [-2.4, 4.2, 45.46], [-1.48, 2.79, 44.47], [0.79, 1.5, 44.47], [0.78, 4.11, 44.47], [2.46, 1.4, 43.6], [0.03, 2.8, 43.13], [3.94, 1.4, 42.31], [1.72, 2.68, 42.31], [1.72, 0.11, 42.31], [-2.4, 4.2, 41.49], [2.46, 1.4, 40.99], [0.97, 4.2, 40.17], [-1.66, 2.92, 40.17], [0.77, 1.28, 40.17], [0.03, 2.8, 39.36], [-2.4, 4.2, 38.85], [1.51, 2.8, 38.03], [-0.71, 4.09, 38.03], [-0.72, 1.51, 38.03], [2.46, 1.4, 37.22], [0.03, 2.8, 36.71], [0.97, 1.4, 35.9], [3.2, 0.11, 35.9], [3.2, 2.68, 35.9], [-2.4, 4.2, 35.09], [2.46, 1.4, 34.59], [-0.91, 4.2, 33.75], [-0.72, 1.29, 33.75], [1.71, 2.91, 33.75], [0.03, 2.8, 32.86], [-2.41, 4.2, 32.47], [-1.48, 2.84, 31.62], [0.75, 1.47, 31.63], [0.81, 4.09, 31.62], [2.45, 1.4, 31.14]], "relaxed_positions_A": [[2.43, 1.41, 7.04], [-0.0, 2.81, 7.59], [0.0, 0.0, 9.89], [2.43, 1.4, 12.09], [0.0, 2.81, 13.02], [2.43, 1.4, 15.04], [0.0, 2.81, 15.97], [0.0, 0.0, 18.15], [2.43, 1.4, 20.34], [0.0, 2.81, 21.27], [2.43, 1.4, 23.29], [0.0, 2.81, 24.22], [-2.43, 4.21, 26.41], [2.44, 1.4, 28.48], [0.02, 2.8, 29.95], [2.45, 1.4, 46.73], [-0.86, 4.16, 46.58], [-0.71, 1.36, 46.58], [1.64, 2.89, 46.59], [0.02, 2.8, 45.74], [-2.41, 4.21, 45.47], [-1.49, 2.79, 44.47], [0.78, 1.5, 44.47], [0.77, 4.11, 44.47], [2.45, 1.4, 43.61], [0.02, 2.8, 43.14], [3.94, 1.4, 42.31], [1.71, 2.69, 42.31], [1.71, 0.11, 42.31], [-2.41, 4.21, 41.5], [2.45, 1.4, 40.99], [0.97, 4.21, 40.17], [-1.67, 2.92, 40.17], [0.76, 1.28, 40.17], [0.02, 2.8, 39.36], [-2.41, 4.21, 38.85], [1.5, 2.8, 38.04], [-0.72, 4.09, 38.04], [-0.72, 1.52, 38.04], [2.45, 1.4, 37.22], [0.02, 2.8, 36.72], [0.97, 1.4, 35.9], [3.19, 0.11, 35.9], [3.2, 2.68, 35.9], [-2.41, 4.21, 35.09], [2.45, 1.4, 34.59], [-0.92, 4.21, 33.75], [-0.73, 1.29, 33.75], [1.71, 2.91, 33.75], [0.02, 2.8, 32.86], [-2.41, 4.21, 32.46], [-1.48, 2.84, 31.62], [0.74, 1.48, 31.62], [0.8, 4.09, 31.62], [2.45, 1.4, 31.1]], "largest_force_eV_per_A": 0.053}, "notes_on_the_results": {"warnings": ["The comparison with measurements had no search of the whole zone, and took every spin–orbit shift from r²SCAN, so it doesn't test how the edges of BaMg₂Bi₂ are found here."]}, "run_times": ["structure search with the learned potential PET-MAD and D3 (55 atoms): 219 s on 16 vCPUs (AMD EPYC).", "r²SCAN+rVV10 potentials and edges of a bulk crystal in our DFT code, 2 runs (5 to 10 atoms): 4 to 8 s each on 16 vCPUs (AMD EPYC).", "HSE06 band edges of a bulk crystal in our DFT code, 2 runs (5 to 10 atoms): 9 to 20 s each on 16 vCPUs (AMD EPYC, Intel Xeon).", "r²SCAN+rVV10 relaxation of a slab in our DFT code, 3 runs (15 to 55 atoms): 28 to 120 s each on 16 vCPUs (AMD EPYC).", "r²SCAN+rVV10 single point of a slab in our DFT code, 3 runs (15 to 55 atoms): 9 to 61 s each on 16 vCPUs (AMD EPYC).", "HSE06 band edges of BaMg₂Bi₂, at listed points and over the zone, in our DFT code (5 atoms): 14 s on 16 vCPUs (Intel Xeon).", "HSE06 band edges of BaMg₂Bi₂ over the zone, without and with spin–orbit coupling, each started from r²SCAN, in our DFT code (5 atoms): 392 s on 16 vCPUs (Intel Xeon).", "HSE06 band edges of Al₂O₃, at listed points and over the zone, in our DFT code (10 atoms): 9 s on 16 vCPUs (AMD EPYC)."]}